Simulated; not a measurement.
{"series": "Single impacts of Ar at 5 eV on graphite(0001), aimed at point 4 of an evenly scattered sequence", "what_changes": "the angle from the normal", "about": "These values are gathered from the members' own records, and the series may have further members that aren't given here. A pair of members is compared in the methods that have both. The methods disagree on it if two put it in opposite orders, each by more than any stated margin, and it's otherwise too close to tell if one is within that margin. Signs are counted likewise. A percentage is null where the mean size is within the margin. Agreement between methods doesn't show that they're right.", "quantities": [{"quantity": "the share of its energy that the projectile takes away, in %", "methods_and_checks": ["Each value is from one trajectory of a neutral atom into a slab at rest, by Born–Oppenheimer dynamics in VASP in the functional that is named. In r²SCAN this method passed our check against measured scattering and trapping of noble gases on graphite, which doesn't test damage or sputtering. The periodic cells are small, which can change what leaves and the damage. Such cells were tested against much larger ones with Ar, on a learned potential. Where either cell lost an atom off its top, both lost as many in about 70%. The counts of broken bonds differed by 28% of their mean. Bonds are judged by distance."], "members": [{"member": "45°", "note": "In r²SCAN: The Ar is reflected, and keeps 2.77 eV (55.4% of its energy). Nothing else leaves within 224 fs. No bond is left broken or new. Its own record lists a doubt.", "r²SCAN": 55.4}, {"member": "60°", "note": "In r²SCAN: The Ar is reflected, and keeps 3.84 eV (76.8% of its energy). Nothing else leaves within 239 fs. No bond is left broken or new. Its own record lists a doubt.", "r²SCAN": 76.8}]}, {"quantity": "the projectile's greatest depth beneath the host's highest atom, in Å", "methods_and_checks": ["Each value is from one trajectory of a neutral atom into a slab at rest, by Born–Oppenheimer dynamics in VASP in the functional that is named. In r²SCAN this method passed our check against measured scattering and trapping of noble gases on graphite, which doesn't test damage or sputtering."], "members": [{"member": "45°", "note": "Its own record lists a doubt.", "r²SCAN": -2.0}, {"member": "60°", "note": "Its own record lists a doubt.", "r²SCAN": -2.25}]}, {"quantity": "the greatest kinetic energy of any of the slab's atoms, in eV", "methods_and_checks": ["Each value is from one trajectory of a neutral atom into a slab at rest, by Born–Oppenheimer dynamics in VASP in the functional that is named. In r²SCAN this method passed our check against measured scattering and trapping of noble gases on graphite, which doesn't test damage or sputtering."], "members": [{"member": "45°", "note": "Its own record lists a doubt.", "r²SCAN": 0.32}, {"member": "60°", "note": "Its own record lists a doubt.", "r²SCAN": 0.17}]}, {"quantity": "the potential energy at the step with the greatest force on the projectile, in eV", "methods_and_checks": ["Single points in VASP on structures from one r²SCAN trajectory for each member, counted from the slab at rest and the projectile far away. All the methods share those structures, and what an impact leaves is partly chance, so their agreement doesn't make a jump between members a trend. No such energy has been checked against a measurement."], "members": [{"member": "45°", "note": "Its own record lists a doubt.", "r²SCAN": 1.92, "r²SCAN+rVV10": 1.79, "PBEsol": 1.74, "RPBE": 2.19}, {"member": "60°", "note": "Its own record lists a doubt.", "r²SCAN": 1.02, "r²SCAN+rVV10": 0.94, "PBEsol": 0.94, "RPBE": 1.17}], "agreement": {"margin": 0.2, "all methods": {"on_each_member's_sign": {"agree": 2, "disagree": 0}, "on_each_pair's_order": {"agree": 1, "disagree": 0}}, "r²SCAN+rVV10 against r²SCAN": {"on_each_member's_sign": {"agree": 2, "disagree": 0}, "on_each_pair's_order": {"agree": 1, "disagree": 0}, "mean_difference": -0.105, "mean_absolute_difference_as_percent_of_the_mean_size": 7.1, "mean_absolute_difference_in_changes_between_members_as_percent_of_their_mean_size": 5.6}, "PBEsol against r²SCAN": {"on_each_member's_sign": {"agree": 2, "disagree": 0}, "on_each_pair's_order": {"agree": 1, "disagree": 0}, "mean_difference": -0.13, "mean_absolute_difference_as_percent_of_the_mean_size": 8.8, "mean_absolute_difference_in_changes_between_members_as_percent_of_their_mean_size": 11.1}, "RPBE against r²SCAN": {"on_each_member's_sign": {"agree": 2, "disagree": 0}, "on_each_pair's_order": {"agree": 1, "disagree": 0}, "mean_difference": 0.21, "mean_absolute_difference_as_percent_of_the_mean_size": 14.3, "mean_absolute_difference_in_changes_between_members_as_percent_of_their_mean_size": 13.3}}}]}